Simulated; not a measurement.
{"formula": "SrPt(PO4)2", "space_group": "C2/c", "property": "orbital make-up of the electronic states", "method": {"name": "r²SCAN, with Löwdin's projections of the states", "program": "our DFT code", "known_error": "In our tests on 61 crystals, our DFT code and VASP agreed within 0.05 eV on a centre and 1 point on a share nine times in ten, but another choice of orbitals often changes a share by 10 to 60% of itself, and typically moves a centre by 0.1 eV, or by 0.3 for an early metal's d and 0.7 for a metal's p."}, "notes": ["Our DFT code projects the states on free atoms' orbitals, made orthogonal by Löwdin's method, and our own script averages over energy, so counts and shares are approximate.", "A shell's centre is the mean energy of the middle 80% of its filled states, over all its element's atoms, and its marks are the means around their 10% and 90% points. Its count includes its share of the bonds, so a formally empty shell has one too.", "What a shell has below the lowest energy that is counted, as in the 2s bands of N, O and F, is left out, so its count can be short.", "Energies are from the valence-band top, and states are counted down to −12 eV. A shell may have gaps between its marks, so its centre is a mean and needn't be a level. Weight in a distant band can pull a mark far out, and the centre too.", "The shares of the highest filled and the lowest empty state are means over any states that are degenerate with them. Those within 0.3 eV can differ, since a flatter band nearby can outweigh that state.", "The rest of the states lies in shells that aren't named, such as most elements' outer s, or in no orbital, as between the atoms. Most metals' empty p shells aren't projected on, so their neighbours' counts and shares take in part of that weight.", "The empty d shell of Sr is projected on for the shares, and not for the counts.", "The d shell of Sr is wide enough to take in part of the neighbours' states, so its weight in the filled states can be too high.", "These states are calculated without spin–orbit coupling, which would split Pt 5d.", "The remaining notes are on the crystal's structure and ground state.", "In our tests on compounds of Rh, Ir, Pd, Pt or Au with oxygen or a halogen, the gap in r²SCAN was typically 30 to 50% narrower than HSE06's, which may itself be too wide."], "values": {"filled_shells": {"Pt 5d": {"electrons_per_atom": 7.6, "centre_eV": -3.87, "lower_mark_eV": -8.1, "upper_mark_eV": -0.6}, "P 3p": {"electrons_per_atom": 1.1, "centre_eV": -5.85, "lower_mark_eV": -8.1, "upper_mark_eV": -2.9}, "O 2p": {"electrons_per_atom": 5.0, "centre_eV": -3.78, "lower_mark_eV": -7.7, "upper_mark_eV": -1.2}}, "shares_within_0.3_eV_of_the_valence_band_top_percent": {"O 2p": 68, "Pt 5d": 29, "P 3p": 1, "the rest": 2}, "shares_within_0.3_eV_of_the_conduction_band_bottom_percent": {"Pt 5d": 49, "O 2p": 35, "P 3p": 3, "Sr 4d": 1, "the rest": 12}, "shares_of_the_highest_filled_state_percent": {"O 2p": 68, "Pt 5d": 30, "the rest": 2}, "shares_of_the_lowest_empty_state_percent": {"Pt 5d": 50, "O 2p": 32, "P 3p": 4, "Sr 4d": 1, "the rest": 13}}, "structure": {"cell": {"a": 16.495, "b": 5.166, "c": 7.994, "beta": 115.53}, "sites": [["Sr", "4e", 0, 0.6855, 0.25], ["Pt", "4c", 0.25, 0.25, 0], ["P", "8f", 0.1463, 0.2407, 0.2633], ["O", "8f", 0.0545, 0.2783, 0.1058], ["O", "8f", 0.1429, 0.0224, 0.8594], ["O", "8f", 0.1594, 0.4621, 0.4072], ["O", "8f", 0.2289, 0.2368, 0.2246]], "relaxed_in": "r²SCAN", "starting_structure": "a guess, made by putting other elements into another crystal's structure, and relaxing or resizing it with learned potentials"}, "ground_state": {"method": "r²SCAN", "program": "our DFT code", "energy_above_hull_meV_per_atom": 0, "magnetic_order": "none"}, "run_times": {"this_property": ["Our DFT code, r²SCAN single point with density of states, 2 runs (24 atoms, 100 k-points, 1,152-point k-mesh for the density of states): 77 to 84 s each on 16 vCPUs (AMD EPYC).", "Of these, the runs added for the analysis of the shells (methods run: r²SCAN) used 21 vCPU-minutes.", "Of these, the runs added for the analysis of the band edges (methods run: r²SCAN) used 22 vCPU-minutes.", "A calculation may also rest on runs that weren't added for it."]}}